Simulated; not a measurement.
{"series": "Diffusion of Ru along grain boundaries of Ir (fcc)", "what_changes": "the boundary", "about": "These values are gathered from the members' own records, and the series may have further members that aren't given here. A pair of members is compared in the methods that have both. The methods disagree on it if two put it in opposite orders, each by more than any stated margin, and it's otherwise too close to tell if one is within that margin. Signs are counted likewise. A percentage is null where the mean size is within the margin. Agreement between methods doesn't show that they're right.", "quantities": [{"quantity": "activation energy in the easiest direction, in eV", "methods_and_checks": ["r²SCAN forms and saddles in the DFT code, from a learned potential's search, with the other methods as single points on those structures, scaled to their own lattices. They're at 0 K, with one defect in a small periodic cell. Each activation energy counts from the lowest state in its own cell, so a boundary that binds the mover can have a higher one than the crystal and still carry more. H, B, C, N and O were made to travel only as interstitials. This sort missed its lab check, of activation energies in metals. Differences between guests in one metal were off by 0.41 eV, or 148% of their measured size. Differences between metals' self-diffusion were off by 0.50 eV, or 54% of their measured size. Most guests' measurements are of the triple product, which includes segregation, and were compared with the route's top over the guest in the perfect crystal. The median of three of our higher-energy boundaries stood for a polycrystal. Each was taken in its easiest direction, though a real polycrystal needs the harder ones too."], "members": [{"member": "Σ3 (111)[1-10] symmetric tilt boundary", "r²SCAN": 3.73, "PBEsol": 4.11, "RPBE": 3.54}, {"member": "Σ11 (113)[1-10] symmetric tilt boundary", "r²SCAN": 2.72, "PBEsol": 3.0, "RPBE": 2.56}, {"member": "Σ3 (112)[1-10] symmetric tilt boundary", "r²SCAN": 3.23, "PBEsol": 3.48, "RPBE": 2.96}, {"member": "Σ9 (221)[1-10] symmetric tilt boundary", "r²SCAN": 2.99, "PBEsol": 3.17, "RPBE": 2.75}, {"member": "Σ5 (001) twist boundary", "r²SCAN": 2.74, "PBEsol": 2.98, "RPBE": 2.55}, {"member": "Σ7 (321)[-111] symmetric tilt boundary", "r²SCAN": 2.93, "PBEsol": 3.09, "RPBE": 2.7}, {"member": "Σ9 (114)[1-10] symmetric tilt boundary", "r²SCAN": 2.7, "PBEsol": 2.91, "RPBE": 2.46}, {"member": "Σ5 (210)[001] symmetric tilt boundary", "r²SCAN": 2.81, "PBEsol": 3.03, "RPBE": 2.63}, {"member": "Σ5 (310)[001] symmetric tilt boundary", "r²SCAN": 2.37, "PBEsol": 2.41, "RPBE": 2.14}], "agreement": {"margin": 0.05, "all methods": {"on_each_member's_sign": {"agree": 9, "disagree": 0}, "on_each_pair's_order": {"agree": 30, "disagree": 0, "too_close_to_tell": 6}}, "PBEsol against r²SCAN": {"on_each_member's_sign": {"agree": 9, "disagree": 0}, "on_each_pair's_order": {"agree": 31, "disagree": 0, "too_close_to_tell": 5}, "mean_difference": 0.218, "mean_absolute_difference_as_percent_of_the_mean_size": 7.5, "mean_absolute_difference_in_changes_between_members_as_percent_of_their_mean_size": 24.4}, "RPBE against r²SCAN": {"on_each_member's_sign": {"agree": 9, "disagree": 0}, "on_each_pair's_order": {"agree": 32, "disagree": 0, "too_close_to_tell": 4}, "mean_difference": -0.214, "mean_absolute_difference_as_percent_of_the_mean_size": 7.4, "mean_absolute_difference_in_changes_between_members_as_percent_of_their_mean_size": 9.8}}}, {"quantity": "segregation energy of the lowest state, in eV (negative where it's bound)", "methods_and_checks": ["r²SCAN forms and saddles in the DFT code, from a learned potential's search, with the other methods as single points on those structures, scaled to their own lattices. They're at 0 K, with one defect in a small periodic cell. Each activation energy counts from the lowest state in its own cell, so a boundary that binds the mover can have a higher one than the crystal and still carry more. H, B, C, N and O were made to travel only as interstitials. This sort missed its lab check, of activation energies in metals. Differences between guests in one metal were off by 0.41 eV, or 148% of their measured size. Differences between metals' self-diffusion were off by 0.50 eV, or 54% of their measured size. Most guests' measurements are of the triple product, which includes segregation, and were compared with the route's top over the guest in the perfect crystal. The median of three of our higher-energy boundaries stood for a polycrystal. Each was taken in its easiest direction, though a real polycrystal needs the harder ones too."], "members": [{"member": "Σ3 (111)[1-10] symmetric tilt boundary", "note": "For Ru in place of Ir, with one Ir vacancy, in the perfect crystal: the final single point at its highest point in any direction is magnetic, which lowers it by 0.11 eV in r²SCAN, and it wasn't relaxed in that state.", "r²SCAN": -0.03, "PBEsol": -0.04, "RPBE": -0.03}, {"member": "Σ11 (113)[1-10] symmetric tilt boundary", "note": "For Ru in place of Ir, with one Ir vacancy, in the perfect crystal: the final single point at its highest point in any direction is magnetic, which lowers it by 0.11 eV in r²SCAN, and it wasn't relaxed in that state.", "r²SCAN": -0.01, "PBEsol": 0.0, "RPBE": 0.0}, {"member": "Σ3 (112)[1-10] symmetric tilt boundary", "note": "For Ru in place of Ir, with one Ir vacancy, in the perfect crystal: the final single point at its highest point in any direction is magnetic, which lowers it by 0.11 eV in r²SCAN, and it wasn't relaxed in that state.", "r²SCAN": -0.01, "PBEsol": -0.01, "RPBE": -0.01}, {"member": "Σ9 (221)[1-10] symmetric tilt boundary", "note": "For Ru in place of Ir, with one Ir vacancy, in the perfect crystal: the final single point at its highest point in any direction is magnetic, which lowers it by 0.11 eV in r²SCAN, and it wasn't relaxed in that state.", "r²SCAN": -0.06, "PBEsol": -0.05, "RPBE": -0.05}, {"member": "Σ5 (001) twist boundary", "note": "For Ru in place of Ir, with one Ir vacancy, in the perfect crystal: the final single point at its highest point in any direction is magnetic, which lowers it by 0.11 eV in r²SCAN, and it wasn't relaxed in that state.", "r²SCAN": -0.05, "PBEsol": -0.04, "RPBE": -0.04}, {"member": "Σ7 (321)[-111] symmetric tilt boundary", "note": "For Ru in place of Ir, with one Ir vacancy, in the perfect crystal: the final single point at its highest point in any direction is magnetic, which lowers it by 0.11 eV in r²SCAN, and it wasn't relaxed in that state.", "r²SCAN": -0.03, "PBEsol": -0.03, "RPBE": -0.02}, {"member": "Σ9 (114)[1-10] symmetric tilt boundary", "note": "For Ru in place of Ir, with one Ir vacancy, in the perfect crystal: the final single point at its highest point in any direction is magnetic, which lowers it by 0.11 eV in r²SCAN, and it wasn't relaxed in that state.", "r²SCAN": -0.02, "PBEsol": -0.02, "RPBE": -0.02}, {"member": "Σ5 (210)[001] symmetric tilt boundary", "note": "For Ru in place of Ir, with one Ir vacancy, in the perfect crystal: the final single point at its highest point in any direction is magnetic, which lowers it by 0.11 eV in r²SCAN, and it wasn't relaxed in that state.", "r²SCAN": -0.02, "PBEsol": -0.02, "RPBE": -0.02}, {"member": "Σ5 (310)[001] symmetric tilt boundary", "note": "For Ru in place of Ir, with one Ir vacancy, in the perfect crystal: the final single point at its highest point in any direction is magnetic, which lowers it by 0.11 eV in r²SCAN, and it wasn't relaxed in that state.", "r²SCAN": -0.07, "PBEsol": -0.06, "RPBE": -0.06}], "agreement": {"margin": 0.05, "all methods": {"on_each_member's_sign": {"agree": 1, "disagree": 0, "too_close_to_tell": 8}, "on_each_pair's_order": {"agree": 1, "disagree": 0, "too_close_to_tell": 35}}, "PBEsol against r²SCAN": {"on_each_member's_sign": {"agree": 1, "disagree": 0, "too_close_to_tell": 8}, "on_each_pair's_order": {"agree": 1, "disagree": 0, "too_close_to_tell": 35}, "mean_difference": 0.00333, "mean_absolute_difference_as_percent_of_the_mean_size": null, "mean_absolute_difference_in_changes_between_members_as_percent_of_their_mean_size": null}, "RPBE against r²SCAN": {"on_each_member's_sign": {"agree": 1, "disagree": 0, "too_close_to_tell": 8}, "on_each_pair's_order": {"agree": 1, "disagree": 0, "too_close_to_tell": 35}, "mean_difference": 0.00556, "mean_absolute_difference_as_percent_of_the_mean_size": null, "mean_absolute_difference_in_changes_between_members_as_percent_of_their_mean_size": null}}}, {"quantity": "activation energy in the easiest direction less the perfect crystal's, in eV", "methods_and_checks": ["r²SCAN forms and saddles in the DFT code, from a learned potential's search, with the other methods as single points on those structures, scaled to their own lattices. They're at 0 K, with one defect in a small periodic cell. Each activation energy counts from the lowest state in its own cell, so a boundary that binds the mover can have a higher one than the crystal and still carry more. H, B, C, N and O were made to travel only as interstitials. This sort missed its lab check, of activation energies in metals. Differences between guests in one metal were off by 0.41 eV, or 148% of their measured size. Differences between metals' self-diffusion were off by 0.50 eV, or 54% of their measured size. Most guests' measurements are of the triple product, which includes segregation, and were compared with the route's top over the guest in the perfect crystal. The median of three of our higher-energy boundaries stood for a polycrystal. Each was taken in its easiest direction, though a real polycrystal needs the harder ones too."], "members": [{"member": "Σ3 (111)[1-10] symmetric tilt boundary", "note": "For Ru in place of Ir, with one Ir vacancy, in the perfect crystal: the final single point at its highest point in any direction is magnetic, which lowers it by 0.11 eV in r²SCAN, and it wasn't relaxed in that state.", "r²SCAN": -0.69, "PBEsol": -0.79, "RPBE": -0.72}, {"member": "Σ11 (113)[1-10] symmetric tilt boundary", "note": "For Ru in place of Ir, with one Ir vacancy, in the perfect crystal: the final single point at its highest point in any direction is magnetic, which lowers it by 0.11 eV in r²SCAN, and it wasn't relaxed in that state.", "r²SCAN": -1.7, "PBEsol": -1.91, "RPBE": -1.7}, {"member": "Σ3 (112)[1-10] symmetric tilt boundary", "note": "For Ru in place of Ir, with one Ir vacancy, in the perfect crystal: the final single point at its highest point in any direction is magnetic, which lowers it by 0.11 eV in r²SCAN, and it wasn't relaxed in that state.", "r²SCAN": -1.19, "PBEsol": -1.42, "RPBE": -1.29}, {"member": "Σ9 (221)[1-10] symmetric tilt boundary", "note": "For Ru in place of Ir, with one Ir vacancy, in the perfect crystal: the final single point at its highest point in any direction is magnetic, which lowers it by 0.11 eV in r²SCAN, and it wasn't relaxed in that state.", "r²SCAN": -1.43, "PBEsol": -1.73, "RPBE": -1.51}, {"member": "Σ5 (001) twist boundary", "note": "For Ru in place of Ir, with one Ir vacancy, in the perfect crystal: the final single point at its highest point in any direction is magnetic, which lowers it by 0.11 eV in r²SCAN, and it wasn't relaxed in that state.", "r²SCAN": -1.68, "PBEsol": -1.92, "RPBE": -1.71}, {"member": "Σ7 (321)[-111] symmetric tilt boundary", "note": "For Ru in place of Ir, with one Ir vacancy, in the perfect crystal: the final single point at its highest point in any direction is magnetic, which lowers it by 0.11 eV in r²SCAN, and it wasn't relaxed in that state.", "r²SCAN": -1.49, "PBEsol": -1.81, "RPBE": -1.56}, {"member": "Σ9 (114)[1-10] symmetric tilt boundary", "note": "For Ru in place of Ir, with one Ir vacancy, in the perfect crystal: the final single point at its highest point in any direction is magnetic, which lowers it by 0.11 eV in r²SCAN, and it wasn't relaxed in that state.", "r²SCAN": -1.72, "PBEsol": -1.99, "RPBE": -1.79}, {"member": "Σ5 (210)[001] symmetric tilt boundary", "note": "For Ru in place of Ir, with one Ir vacancy, in the perfect crystal: the final single point at its highest point in any direction is magnetic, which lowers it by 0.11 eV in r²SCAN, and it wasn't relaxed in that state.", "r²SCAN": -1.61, "PBEsol": -1.87, "RPBE": -1.62}, {"member": "Σ5 (310)[001] symmetric tilt boundary", "note": "For Ru in place of Ir, with one Ir vacancy, in the perfect crystal: the final single point at its highest point in any direction is magnetic, which lowers it by 0.11 eV in r²SCAN, and it wasn't relaxed in that state.", "r²SCAN": -2.05, "PBEsol": -2.49, "RPBE": -2.12}], "agreement": {"margin": 0.05, "all methods": {"on_each_member's_sign": {"agree": 9, "disagree": 0}, "on_each_pair's_order": {"agree": 30, "disagree": 0, "too_close_to_tell": 6}}, "PBEsol against r²SCAN": {"on_each_member's_sign": {"agree": 9, "disagree": 0}, "on_each_pair's_order": {"agree": 31, "disagree": 0, "too_close_to_tell": 5}, "mean_difference": -0.263, "mean_absolute_difference_as_percent_of_the_mean_size": 17.5, "mean_absolute_difference_in_changes_between_members_as_percent_of_their_mean_size": 24.0}, "RPBE against r²SCAN": {"on_each_member's_sign": {"agree": 9, "disagree": 0}, "on_each_pair's_order": {"agree": 32, "disagree": 0, "too_close_to_tell": 4}, "mean_difference": -0.0511, "mean_absolute_difference_as_percent_of_the_mean_size": 3.4, "mean_absolute_difference_in_changes_between_members_as_percent_of_their_mean_size": 9.4}}}, {"quantity": "activation energy of that mover's dilute flux in the easiest direction less the perfect crystal's, in eV (with the segregation energy counted)", "methods_and_checks": ["r²SCAN forms and saddles in the DFT code, from a learned potential's search, with the other methods as single points on those structures, scaled to their own lattices. They're at 0 K, with one defect in a small periodic cell. Each activation energy counts from the lowest state in its own cell, so a boundary that binds the mover can have a higher one than the crystal and still carry more. H, B, C, N and O were made to travel only as interstitials. This sort missed its lab check, of activation energies in metals. Differences between guests in one metal were off by 0.41 eV, or 148% of their measured size. Differences between metals' self-diffusion were off by 0.50 eV, or 54% of their measured size. Most guests' measurements are of the triple product, which includes segregation, and were compared with the route's top over the guest in the perfect crystal. The median of three of our higher-energy boundaries stood for a polycrystal. Each was taken in its easiest direction, though a real polycrystal needs the harder ones too."], "members": [{"member": "Σ3 (111)[1-10] symmetric tilt boundary", "note": "For Ru in place of Ir, with one Ir vacancy, in the perfect crystal: the final single point at its highest point in any direction is magnetic, which lowers it by 0.11 eV in r²SCAN, and it wasn't relaxed in that state.", "r²SCAN": -0.73, "PBEsol": -0.83, "RPBE": -0.75}, {"member": "Σ11 (113)[1-10] symmetric tilt boundary", "note": "For Ru in place of Ir, with one Ir vacancy, in the perfect crystal: the final single point at its highest point in any direction is magnetic, which lowers it by 0.11 eV in r²SCAN, and it wasn't relaxed in that state.", "r²SCAN": -1.7, "PBEsol": -1.91, "RPBE": -1.7}, {"member": "Σ3 (112)[1-10] symmetric tilt boundary", "note": "For Ru in place of Ir, with one Ir vacancy, in the perfect crystal: the final single point at its highest point in any direction is magnetic, which lowers it by 0.11 eV in r²SCAN, and it wasn't relaxed in that state.", "r²SCAN": -1.2, "PBEsol": -1.42, "RPBE": -1.3}, {"member": "Σ9 (221)[1-10] symmetric tilt boundary", "note": "For Ru in place of Ir, with one Ir vacancy, in the perfect crystal: the final single point at its highest point in any direction is magnetic, which lowers it by 0.11 eV in r²SCAN, and it wasn't relaxed in that state.", "r²SCAN": -1.48, "PBEsol": -1.78, "RPBE": -1.55}, {"member": "Σ5 (001) twist boundary", "note": "For Ru in place of Ir, with one Ir vacancy, in the perfect crystal: the final single point at its highest point in any direction is magnetic, which lowers it by 0.11 eV in r²SCAN, and it wasn't relaxed in that state.", "r²SCAN": -1.73, "PBEsol": -1.97, "RPBE": -1.75}, {"member": "Σ7 (321)[-111] symmetric tilt boundary", "note": "For Ru in place of Ir, with one Ir vacancy, in the perfect crystal: the final single point at its highest point in any direction is magnetic, which lowers it by 0.11 eV in r²SCAN, and it wasn't relaxed in that state.", "r²SCAN": -1.51, "PBEsol": -1.84, "RPBE": -1.58}, {"member": "Σ9 (114)[1-10] symmetric tilt boundary", "note": "For Ru in place of Ir, with one Ir vacancy, in the perfect crystal: the final single point at its highest point in any direction is magnetic, which lowers it by 0.11 eV in r²SCAN, and it wasn't relaxed in that state.", "r²SCAN": -1.73, "PBEsol": -2.01, "RPBE": -1.81}, {"member": "Σ5 (210)[001] symmetric tilt boundary", "note": "For Ru in place of Ir, with one Ir vacancy, in the perfect crystal: the final single point at its highest point in any direction is magnetic, which lowers it by 0.11 eV in r²SCAN, and it wasn't relaxed in that state.", "r²SCAN": -1.63, "PBEsol": -1.89, "RPBE": -1.64}, {"member": "Σ5 (310)[001] symmetric tilt boundary", "note": "For Ru in place of Ir, with one Ir vacancy, in the perfect crystal: the final single point at its highest point in any direction is magnetic, which lowers it by 0.11 eV in r²SCAN, and it wasn't relaxed in that state.", "r²SCAN": -2.12, "PBEsol": -2.56, "RPBE": -2.18}], "agreement": {"margin": 0.05, "all methods": {"on_each_member's_sign": {"agree": 9, "disagree": 0}, "on_each_pair's_order": {"agree": 30, "disagree": 0, "too_close_to_tell": 6}}, "PBEsol against r²SCAN": {"on_each_member's_sign": {"agree": 9, "disagree": 0}, "on_each_pair's_order": {"agree": 30, "disagree": 0, "too_close_to_tell": 6}, "mean_difference": -0.264, "mean_absolute_difference_as_percent_of_the_mean_size": 17.2, "mean_absolute_difference_in_changes_between_members_as_percent_of_their_mean_size": 24.5}, "RPBE against r²SCAN": {"on_each_member's_sign": {"agree": 9, "disagree": 0}, "on_each_pair's_order": {"agree": 32, "disagree": 0, "too_close_to_tell": 4}, "mean_difference": -0.0478, "mean_absolute_difference_as_percent_of_the_mean_size": 3.1, "mean_absolute_difference_in_changes_between_members_as_percent_of_their_mean_size": 9.7}}}]}